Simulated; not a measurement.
{"series": "Competing phases: rock-salt MO with 1 Be for M in 16 formula units, stress-free", "what_changes": "M", "about": "These values are gathered from the members' own records, and the series may have further members that aren't given here. A pair of members is compared in the methods that have both. The methods disagree on it if two put it in opposite orders, each by more than any stated margin, and it's otherwise too close to tell if one is within that margin. Signs are counted likewise. A percentage is null where the mean size is within the margin. Agreement between methods doesn't show that they're right.", "quantities": [{"quantity": "the wurtzite phase's energy over the rock-salt one's, in meV per formula unit", "methods_and_checks": ["DFT in VASP at 0 K, in small ordered cells, from structures that the learned potential PET-MAD proposed. Each functional has its own relaxations, but for HSE06, which is on the r²SCAN+rVV10 structures. Of the checks against measurements that bear on such cells, r²SCAN+rVV10 passed 1 and missed none, as the members' records say. A doped cell is one arrangement in one shape of cell, either of which can decide the sign of a change."], "members": [{"member": "Ca", "r²SCAN+rVV10": 219.3, "PBEsol": 162.5, "LDA": 202.8, "HSE06": 142.2}, {"member": "Mg", "r²SCAN+rVV10": 121.4, "PBEsol": 101.9, "LDA": 128.9, "HSE06": 74.0}, {"member": "Sr", "r²SCAN+rVV10": 196.7, "PBEsol": 135.4, "LDA": 172.9, "HSE06": 113.6}, {"member": "Zn", "r²SCAN+rVV10": -210.6, "PBEsol": -277.0, "LDA": -274.1, "HSE06": -308.8}], "agreement": {"margin": 1.5, "all methods": {"on_each_member's_sign": {"agree": 4, "disagree": 0}, "on_each_pair's_order": {"agree": 6, "disagree": 0}}, "PBEsol against r²SCAN+rVV10": {"on_each_member's_sign": {"agree": 4, "disagree": 0}, "on_each_pair's_order": {"agree": 6, "disagree": 0}, "mean_difference": -51.0, "mean_absolute_difference_as_percent_of_the_mean_size": 27.3, "mean_absolute_difference_in_changes_between_members_as_percent_of_their_mean_size": 10.6}, "LDA against r²SCAN+rVV10": {"on_each_member's_sign": {"agree": 4, "disagree": 0}, "on_each_pair's_order": {"agree": 6, "disagree": 0}, "mean_difference": -24.1, "mean_absolute_difference_as_percent_of_the_mean_size": 14.9, "mean_absolute_difference_in_changes_between_members_as_percent_of_their_mean_size": 16.1}, "HSE06 against r²SCAN+rVV10": {"on_each_member's_sign": {"agree": 4, "disagree": 0}, "on_each_pair's_order": {"agree": 6, "disagree": 0}, "mean_difference": -76.5, "mean_absolute_difference_as_percent_of_the_mean_size": 40.9, "mean_absolute_difference_in_changes_between_members_as_percent_of_their_mean_size": 11.6}}}, {"quantity": "its energy over the compounds into which it could split, in meV per formula unit", "methods_and_checks": ["DFT in VASP at 0 K, in small ordered cells, from structures that the learned potential PET-MAD proposed. Each functional has its own relaxations, but for HSE06, which is on the r²SCAN+rVV10 structures. For such cells it has no check against measurements. A doped cell is one arrangement in one shape of cell, either of which can decide the sign of a change."], "members": [{"member": "Ca", "r²SCAN+rVV10": 125.5, "PBEsol": 115.9, "LDA": 123.2, "HSE06": 119.7}, {"member": "Mg", "r²SCAN+rVV10": 106.1, "PBEsol": 100.9, "LDA": 104.1, "HSE06": 106.4}, {"member": "Sr", "r²SCAN+rVV10": 128.6, "PBEsol": 117.0, "LDA": 124.8, "HSE06": 120.0}, {"member": "Zn", "r²SCAN+rVV10": 242.1, "PBEsol": 308.4, "LDA": 304.7, "HSE06": 350.6}], "agreement": {"margin": 1.5, "all methods": {"on_each_member's_sign": {"agree": 4, "disagree": 0}, "on_each_pair's_order": {"agree": 5, "disagree": 0, "too_close_to_tell": 1}}, "PBEsol against r²SCAN+rVV10": {"on_each_member's_sign": {"agree": 4, "disagree": 0}, "on_each_pair's_order": {"agree": 5, "disagree": 0, "too_close_to_tell": 1}, "mean_difference": 9.98, "mean_absolute_difference_as_percent_of_the_mean_size": 15.4, "mean_absolute_difference_in_changes_between_members_as_percent_of_their_mean_size": 57.9}, "LDA against r²SCAN+rVV10": {"on_each_member's_sign": {"agree": 4, "disagree": 0}, "on_each_pair's_order": {"agree": 6, "disagree": 0}, "mean_difference": 13.6, "mean_absolute_difference_as_percent_of_the_mean_size": 11.7, "mean_absolute_difference_in_changes_between_members_as_percent_of_their_mean_size": 48.5}, "HSE06 against r²SCAN+rVV10": {"on_each_member's_sign": {"agree": 4, "disagree": 0}, "on_each_pair's_order": {"agree": 5, "disagree": 0, "too_close_to_tell": 1}, "mean_difference": 23.6, "mean_absolute_difference_as_percent_of_the_mean_size": 20.5, "mean_absolute_difference_in_changes_between_members_as_percent_of_their_mean_size": 86.9}}}]}